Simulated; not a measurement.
{"film": "amorphous InGaZnO₄ of low density (5.24 g/cm³)", "defect": "one H in an oxygen vacancy", "series": "Single H atoms in oxygen vacancies in amorphous InGaZnO₄ of low density (5.24 g/cm³), from site to site", "method": "Plane-wave PAW DFT in our DFT code, at the one k-point (¼, ¼, ¼) and at the film's own fixed lattice. r²SCAN found the structures, with the middle of a smooth cutoff at 330 eV in the searches and then at 540 eV. HSE06, DD-PBE0 and HISS are single points at those structures, at 510 eV. DD-PBE0 has 1/ε∞ = 0.307 of exact exchange, by the film's calculated ε∞, and HISS is a double range-separated hybrid. An even number of electrons was relaxed without spin, and then tested for a lower magnetic state in r²SCAN, but in the hybrids only at saddles with a narrow gap. \"HSE06, relaxed\" is no single point, but has each structure converged again in HSE06. At each charge DFT relaxed starting structures about the site, and for a full shell that stayed there a learned potential proposed more. The lowest form at the site was taken, which needn't be the lowest in the cell. Where hops were searched, it then settled, step by step, into any lower minimum that it reaches with its electrons kept, either over less than 0.2 eV or, if that minimum is no hop away, by a way no higher than its lowest hop. Values are for the settled form unless they say otherwise. Only forms with the H on metal were searched, and a hydroxyl beside trapped electrons may lie lower. Further electrons count as the defect's if a metal within 4.2 Å of the H has a good share of them, so their trap may be a new bond beside it. Some starts at −1 moved metals or an O by 1 to 3 Å to make room for one, and how fast such a form arises is unknown. The learned potential followed up only the first round of those starts, and only where that gave a new or lower form. A hop moves an O or H by over 1.5 Å to another site, or changes what an H is bonded to. It keeps any trapped electrons at every minimum and saddle on its way, and in r²SCAN has a barrier back of at least 0.15 eV. Its barrier is r²SCAN's highest saddle over the start, with no zero-point energy or correction for images. Where it has several, those within 0.1 eV of that one were tested too, and some lower ones, as where its prefactor is large. Its rate adds the waiting time over any of them that lengthens the wait by a quarter or more in some method. An untested one may still be the slowest. A rate is along that one way, and counts no time in any minimum but the start. A hop's end may fall further. A single hop may be undone, so these aren't the activation energies of diffusion. Climbing-image nudged elastic bands (NEBs) ran towards the likeliest neighbouring minima. A saddle was sought at each hump, and any that converged was relaxed down both sides, until saddles, or NEBs with no hump, joined the two ends, or a few rounds had run. The lowest hops found are given, with each sort of end in turn. Rates are from harmonic transition-state theory with quantum modes and no thermal expansion, times Skodje and Truhlar's tunnelling factor for a parabolic barrier. A prefactor is one saddle's rate divided by exp(−barrier/kT), so it includes the zero-point energy, which the barrier leaves out. Every method's rate has r²SCAN's prefactor, in which any other mode within 15 cm⁻¹ of zero counts as 15. The modes are the whole cell's, at the lower cutoff. Structures and charges are r²SCAN's. In, Ga and Zn count as bonded to O within 2.65, 2.35 and 2.5 Å, and to H within 2.45, 2.2 and 2.25. A bond to O is broken or made if it passes that by 0.15 Å on both sides. Coordinates are in Å from the O, the vacant site, the H or the middle of two H.", "film's_making": "The film is modelled by 8 cubic, periodic and stoichiometric cells of 168 atoms, with no surface and no hydrogen of their own. A learned potential cooled each from a melt, at 10 K/ps from 1,900 to 700 K, in a swollen box that it then released, which left it less dense, with wider voids. r²SCAN relaxed the cells to zero pressure, though a cube keeps a shear stress of about 1 GPa, and aged them: it put a vacancy (neutral, and +2) or a proton at each O, or a hydride beside each metal atom, relaxed, undid that and relaxed again, and kept any form that was over 0.04 eV lower with no O–O or metal–metal bond. A wider search can still find lower ones. A sputtered or ALD film isn't made so, and its structure may differ.", "known_errors": "At 34 sites r²SCAN's search was repeated with twice the effort and another seed. Of their 50 lowest barriers, 37 stayed within 0.05 eV. The rest moved by a median of 24%, and three several-fold, mostly as the defect began in another form. At the full cutoff and with opposite finite differences, 12 hops' r²SCAN prefactors moved by 0.08 of a decade (root mean square; 20%), but the harmonic approximation itself wasn't tested. Converged again in cells eight times as large, in r²SCAN at the lower cutoff, 61 barriers moved by 0.10 eV (root mean square; 12% of their mean), and most where the defect rearranges the film widely. Nine more had saddles whose filled level lay over r²SCAN's conduction edge or within 0.3 eV of it, and at least four of those ionised. Even with their electrons kept at the defect, the nine fell by 25% on average (17% in HSE06 at those structures), and two by over 75%. At the same structures, 31 r²SCAN barriers differed in VASP by 0.05 eV (root mean square; 6%). Against the RPA at the same structures, 36 barriers of defects with H were on average 12% lower in r²SCAN, and 7 to 8% in HSE06 and DD-PBE0, while HISS's scattered by 12%. For 24 of bare vacancies, the root mean square difference was 5% in HSE06 and DD-PBE0, 10% in r²SCAN and 14% in HISS.", "lab_check": "We found no measured barrier or rate that is known to be this defect's, so these values are unchecked. Models of films' anneals and transistors' drift that were built on like calculations have missed their tests against measurements.", "cell": {"atoms": "In24 Ga24 Zn24 O96", "side_Å": 13.5, "film's_density_g/cm³": 5.24}, "site": "cell 4, site 124 (In2Zn2), an O that was chosen at random, apart from its cell's others", "charges": [{"charge": "+1", "start": {"vacant_O_site_in_the_perfect_film": {"its_metals_(and_how_many_O_each_has)": "Zn at 2.02 Å (4 O), Zn at 2.04 Å (5 O), In at 2.22 Å (6 O), In at 2.23 Å (5 O)", "Bader_charge_e": -1.29, "electron's_potential_energy_over_the_mean_at_O_eV": -0.18}, "hydrogen_is": "H on metal", "hydrogen": [{"nearest_O_Å": 2.652, "its_metals": "In at 1.80 Å (4 O), Zn at 2.17 Å (4 O)", "Bader_charge_e": -0.42}]}, "search": "55 relaxations at neighbouring places, 37 NEBs and 41 saddles", "ionising": "It can give electrons to the conduction band, as it becomes a hydroxyl. In r²SCAN the lowest such way found has its top 1.19 eV over the start. That is only an upper bound, and has no rate, since the band lies well over its true edge at this k-point.", "hops": [{"hop": "H moves among the metals", "saddles_on_the_way": 3, "at_the_highest": "a rearrangement on the way", "H_moves_Å": [2.1], "film's_change": {"furthest_move": "O by 1.07 Å", "move_over_0.5_Å": "5 O and 2 Zn", "bonds_broken": "3 In–O and 3 Zn–O", "bonds_made": "2 In–O and 3 Zn–O"}, "saddle": {"its_unstable_mode_moves_most": "In", "hydrogen": [{"nearest_O_Å": 2.58, "its_metals": "In at 2.08 Å (4 O), In at 2.17 Å (4 O)", "Bader_charge_e": -0.48}], "atoms_within_3.5_Å_of_the_moving_H_xyz": "H 0.00 0.00 0.00; In -2.01 0.14 0.48; In 1.47 -1.31 0.92; Zn 0.43 2.26 0.40; O -0.31 -1.24 2.24; O -1.30 2.10 1.18; O -2.26 -1.99 0.29; O 2.46 -1.69 -0.98; O 1.71 2.49 -0.95; O 0.53 -3.12 0.42; Ga -1.00 -2.77 1.36; O 1.88 2.12 1.88", "imaginary_wavenumber_cm⁻¹": 98}, "end": {"hydrogen_is": "H on metal", "hydrogen": [{"nearest_O_Å": 2.645, "its_metals": "In at 1.96 Å (5 O), In at 2.08 Å (5 O)", "Bader_charge_e": -0.48}]}, "end_over_the_start_eV": {"r²SCAN": 0.3, "HSE06": 0.38, "DD-PBE0": 0.41, "HISS": 0.5, "HSE06, relaxed": 0.38}, "barrier_eV": {"r²SCAN": 0.54, "HSE06": 0.57, "DD-PBE0": 0.59, "HISS": 0.63, "HSE06, relaxed": 0.57}, "barrier's_range_across_methods": {"eV": 0.09, "percent_of_their_mean": 16}, "repeats": [{"method": "r²SCAN in VASP 6.6.1, with its usual PAW potentials (In_d, Ga_d, Zn, O and H), at 600 eV and at the same k-point and structures. Where a filled level lies within 0.5 eV of the conduction edge, the lower of a singlet and a triplet is taken. A charged cell's PBEsol start warns of BRMIX, as it begins from neutral atoms.", "barrier_eV": 0.53}], "zero-point_change_eV": -0.05, "rates": {"100 °C": {"prefactor_THz": 25.0, "log10_of_the_rate_per_second": {"r²SCAN": 6.2, "HSE06": 5.7, "DD-PBE0": 5.4, "HISS": 4.9, "HSE06, relaxed": 5.6}, "range_in_decades": 1.3, "H's_rate_over_D's": 1.3}, "250 °C": {"prefactor_THz": 18.0, "log10_of_the_rate_per_second": {"r²SCAN": 8.1, "HSE06": 7.8, "DD-PBE0": 7.6, "HISS": 7.2, "HSE06, relaxed": 7.7}, "range_in_decades": 0.9, "H's_rate_over_D's": 1.2}, "400 °C": {"prefactor_THz": 16.0, "log10_of_the_rate_per_second": {"r²SCAN": 9.2, "HSE06": 8.9, "DD-PBE0": 8.8, "HISS": 8.5, "HSE06, relaxed": 8.9}, "range_in_decades": 0.7, "H's_rate_over_D's": 1.1}}}, {"hop": "H moves among the metals", "saddles_on_the_way": 4, "H_moves_Å": [3.83], "film's_change": {"furthest_move": "O by 1.59 Å", "move_over_0.5_Å": "13 O, 1 Zn, 2 In and 1 Ga", "bonds_broken": "3 In–O, 1 Ga–O and 3 Zn–O", "bonds_made": "4 In–O, 1 Ga–O and 2 Zn–O"}, "saddle": {"its_unstable_mode_moves_most": "H", "hydrogen": [{"nearest_O_Å": 2.623, "its_metals": "Zn at 1.66 Å (3 O), In at 2.43 Å (4 O)", "Bader_charge_e": -0.42}], "atoms_within_3.5_Å_of_the_moving_H_xyz": "H 0.00 0.00 0.00; Zn 0.53 -0.17 1.56; In 0.09 2.42 -0.25; O 0.46 1.87 1.78; O -1.98 -0.48 -1.78; O 2.54 0.01 1.24; O 0.38 1.96 -2.27; O -0.84 -0.60 2.90; Zn -0.69 0.54 -3.03; O 1.71 -2.07 -1.71; In 3.12 -0.93 -0.59; Ga -2.54 -2.07 -1.08", "imaginary_wavenumber_cm⁻¹": 195}, "end": {"hydrogen_is": "H on metal", "hydrogen": [{"nearest_O_Å": 2.803, "its_metals": "In at 1.77 Å (3 O), In at 2.17 Å (4 O)", "Bader_charge_e": -0.39}]}, "end_over_the_start_eV": {"r²SCAN": 0.52, "HSE06": 0.63, "DD-PBE0": 0.7, "HISS": 0.82, "HSE06, relaxed": 0.52}, "barrier_eV": {"r²SCAN": 1.34, "HSE06": 1.38, "DD-PBE0": 1.42, "HISS": 1.46, "HSE06, relaxed": 1.36}, "barrier's_range_across_methods": {"eV": 0.11, "percent_of_their_mean": 8}, "zero-point_change_eV": -0.02, "rates": {"100 °C": {"prefactor_THz": 37.0, "log10_of_the_rate_per_second": {"r²SCAN": -4.5, "HSE06": -5.1, "DD-PBE0": -5.6, "HISS": -6.1, "HSE06, relaxed": -4.9}, "range_in_decades": 1.5, "H's_rate_over_D's": 1.3}, "250 °C": {"prefactor_THz": 36.0, "log10_of_the_rate_per_second": {"r²SCAN": 0.6, "HSE06": 0.3, "DD-PBE0": -0.1, "HISS": -0.5, "HSE06, relaxed": 0.4}, "range_in_decades": 1.1, "H's_rate_over_D's": 1.2}, "400 °C": {"prefactor_THz": 35.0, "log10_of_the_rate_per_second": {"r²SCAN": 3.5, "HSE06": 3.2, "DD-PBE0": 2.9, "HISS": 2.6, "HSE06, relaxed": 3.3}, "range_in_decades": 0.9, "H's_rate_over_D's": 1.2}}}, {"hop": "from H on metal to a hydroxyl", "saddles_on_the_way": 3, "H_moves_Å": [2.1], "film's_change": {"furthest_move": "Zn by 1.39 Å", "move_over_0.5_Å": "3 Zn, 14 O, 3 In and 1 Ga", "bonds_broken": "3 In–O, 1 Ga–O and 4 Zn–O", "bonds_made": "2 In–O, 1 Ga–O and 2 Zn–O"}, "saddle": {"its_unstable_mode_moves_most": "H", "hydrogen": [{"nearest_O_Å": 1.494, "its_metals": "In at 1.78 Å (3 O), Zn at 2.08 Å (4 O)", "Bader_charge_e": -0.05}], "atoms_within_3.5_Å_of_the_moving_H_xyz": "H 0.00 0.00 0.00; O 0.14 1.11 0.98; In -1.23 -1.25 -0.29; Zn 1.70 1.19 -0.22; O -2.27 -0.73 1.49; O 2.69 -0.17 1.10; O 0.68 2.64 -1.05; In -1.01 0.67 2.70; In -0.56 3.12 0.54; O 0.65 -2.53 1.95; O -2.71 -0.82 -1.73", "imaginary_wavenumber_cm⁻¹": 1024}, "end": {"hydrogen_is": "a hydroxyl", "hydrogen": [{"nearest_O_Å": 0.985, "next_O_Å": 2.63, "between_those_O_Å": 2.99, "nearest_O's_metals": "Zn at 2.12 Å (4 O), In at 2.15 Å (6 O), In at 2.23 Å (5 O)", "Bader_charge_e": 0.48}], "trapped_electrons": {"of_the_highest_filled_level": "In with 3 O has 31% (and gains 0.92 e)"}}, "end_over_the_start_eV": {"r²SCAN": 0.88, "HSE06": 0.87, "DD-PBE0": 0.98, "HISS": 1.08, "HSE06, relaxed": 0.84}, "barrier_eV": {"r²SCAN": 1.58, "HSE06": 1.6, "DD-PBE0": 1.69, "HISS": 1.78, "HSE06, relaxed": 1.59}, "barrier's_range_across_methods": {"eV": 0.2, "percent_of_their_mean": 12}, "zero-point_change_eV": -0.05, "rates": {"100 °C": {"prefactor_THz": 390.0, "log10_of_the_rate_per_second": {"r²SCAN": -6.7, "HSE06": -7.0, "DD-PBE0": -8.3, "HISS": -9.4, "HSE06, relaxed": -6.9}, "range_in_decades": 2.7, "H's_rate_over_D's": 2.3}, "250 °C": {"prefactor_THz": 230.0, "log10_of_the_rate_per_second": {"r²SCAN": -0.8, "HSE06": -1.1, "DD-PBE0": -1.9, "HISS": -2.8, "HSE06, relaxed": -1.0}, "range_in_decades": 1.9, "H's_rate_over_D's": 1.7}, "400 °C": {"prefactor_THz": 180.0, "log10_of_the_rate_per_second": {"r²SCAN": 2.5, "HSE06": 2.3, "DD-PBE0": 1.6, "HISS": 0.9, "HSE06, relaxed": 2.4}, "range_in_decades": 1.5, "H's_rate_over_D's": 1.6}}}]}], "note_on_the_runs": "A run of rough relaxations has up to four, with the time of all and the steps of the longest.", "run_times": ["rough r²SCAN relaxations of a search, in our DFT code, 18 runs (168 atoms): 403 to 760 s each on 8 vCPUs (AMD EPYC, Intel Xeon).", "rough r²SCAN bands, with their saddles and descents, in our DFT code, 37 runs (168 atoms): 111 to 2,556 s each on 8 vCPUs (AMD EPYC).", "r²SCAN saddle search and single point, in our DFT code, 4 runs (168 atoms): 289 to 699 s each on 8 vCPUs (AMD EPYC, Intel Xeon).", "single points in HSE06, DD-PBE0, HISS, with the search for lower states, in our DFT code, 6 runs (168 atoms): 39 to 104 s each on one H200.", "HSE06 saddle search and single point, in our DFT code, 3 runs (168 atoms): 31 to 39 s each on one H200.", "r²SCAN relaxation and single point, in our DFT code, 3 runs (168 atoms): 235 to 320 s each on 8 vCPUs (AMD EPYC).", "HSE06 relaxation and single point, in our DFT code, 3 runs (168 atoms): 25 to 35 s each on one H200.", "the whole cell's rough r²SCAN force constants, by finite differences, in our DFT code, 4 runs (168 atoms): 164 to 246 s each on one H200.", "the whole cell's rough r²SCAN force constants, by finite differences, in our DFT code (168 atoms): 219 s on one H100.", "single points in r²SCAN, HSE06, DD-PBE0, HISS, with the search for lower states, in our DFT code, 2 runs (168 atoms): 48 to 74 s each on one H100."]}